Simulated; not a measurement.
{"formula": "Ag2MnP2S6", "space_group": "C2/c", "property": "effective masses", "method": {"name": "r²SCAN+rVV10 without spin–orbit coupling or phonons, as the bare bands' conductivity masses, averaged over each edge's carriers at 300 K", "program": "The DFT code and BoltzTraP2 26.3.1", "known_error": "We have no test on magnets or on bands as narrow as its holes', whose masses depend strongly on the functional, and whose real carriers often hop as small polarons."}, "notes": ["The layers lie in the ab plane.", "A carrier's mass is the harmonic mean over directions.", "The distance to the next band is the least at one k-point, among the states within 0.1 eV of the edge.", "The moments are held in their order, which a real crystal may have lost at 300 K. Another order, even of nearly the same energy, can halve or double a heavy mass.", "The remaining notes are on the crystal's structure and ground state.", "Without a U, the gap in r²SCAN+rVV10 of a compound with moments on an open d shell can be several times too narrow.", "r²SCAN+rVV10 can choose the wrong magnetic order, or give one to a crystal that really has none."], "structure": {"cell": {"a": 6.319, "b": 10.925, "c": 13.271, "beta": 98.62}, "sites": [["Ag", "8f", 0.0413, 0.082, 0.3657], ["Mn", "4e", 0, 0.4176, 0.25], ["P", "8f", 0.0301, 0.2507, 0.8355], ["S", "8f", 0.064, 0.4179, 0.62], ["S", "8f", 0.1505, 0.1127, 0.6179], ["S", "8f", 0.1506, 0.2777, 0.1231]], "relaxed_in": "r²SCAN+rVV10", "starting_structure": "a guess, made by putting other elements into another crystal's structure, and relaxing or resizing it with learned potentials"}, "values": {"electron_mass_mₑ": 0.55, "electron_masses_by_direction_mₑ": {"along b": 0.34, "along a": 0.43, "normal to the ab plane": 9.2}, "electron_mass_within_layers_mₑ": 0.38, "electron_density_of_states_mass_mₑ": 1.0, "effective_density_of_conduction_states_at_300_K_per_cm3": 2.5e+19, "distance_to_the_next_conduction_band_of_its_spin_eV": 0.0, "hole_mass_mₑ": 5.2, "hole_masses_by_direction_mₑ": {"at 2° from the normal to the ab plane": 2.8, "at 2° from a": 6.6, "along b": 14}, "hole_mass_within_layers_mₑ": 9.0, "hole_density_of_states_mass_mₑ": 6.2, "effective_density_of_valence_states_at_300_K_per_cm3": 3.9e+20, "distance_to_the_next_valence_band_of_its_spin_eV": 0.0}, "ground_state": {"method": "r²SCAN+rVV10", "program": "dft", "energy_above_hull_meV_per_atom": 0, "magnetic_order": "antiferromagnetic"}, "notes_on_the_results": {"notes": ["The magnetic cell is twice as large as the crystal's primitive cell. That folds the bands, so the next band can be the same one, brought from another wavevector."]}, "run_times": {"this_property": ["r²SCAN+rVV10 single point with band energies, 9 runs (44 atoms, 48 k-points, spin-polarised): from 72 s (bands at 26 k-points) to 4.6 min (bands at 200 k-points) on 16 vCPUs (AMD EPYC), summing to 30 min.", "BoltzTraP2, band interpolation and Boltzmann transport (44 atoms, 24 bands, 629 irreducible k-points): 15 s on 4 vCPUs (Intel Xeon).", "Together these used 8.0 vCPU-hours."]}}